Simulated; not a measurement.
{"material": "Fm-3m CaF₂(110) on Pmmm KAuO₂(011)", "family": "junctions of semiconductors and insulators", "design": {"substrate": "KAuO2", "film": "CaF2", "fit": 1}, "method": "One abrupt interface between two stoichiometric slabs in vacuum, at 0 K, with the film strained to the substrate. Indices are on the axes of each space group's standard setting. Each crystal was relaxed beforehand in r²SCAN+rVV10 in VASP. The learned potential PET-MAD ranked its faces and endings, and with D3 chose the arrangement, and but for magnetic metals and some other magnets set the film's thinning and inner displacements and each slab's far face, which DFT holds as they are. r²SCAN+rVV10 in our DFT code (PAW, 480 eV, dipole correction) relaxed up to 6 Å on each side of the interface, and the same atoms of each slab alone, for up to three pairs of endings. The values are those of the pair with the highest work of separation less the cost of its two cuts, which is the potential's less what the bare slabs gain in DFT. Band edges are those of the unstrained bulk crystals in HSE06, plus any spin–orbit shift from r²SCAN in VASP, lined up by the atoms' potentials in each slab's middle, and followed to the interface along any field there.", "check_against_measurements": {"summary": "The valence offsets were compared with published measurements on 103 pairs, whatever face was measured, and the conduction offsets on 40, many of them derived from measured gaps. They were 0.91 and 0.93 eV off (root mean square). Half of the valence offsets were within 0.38 eV, but 19 missed by over 1 eV, and the worst by 3.9 eV. Sorted afterwards, those with a face that is said to be made neutral by a partly filled plane, or with a warning of a field, did no better than predicting no change, and those with a gap of over 6 eV were about 1.2 eV off. The work and the dipole are unchecked. About a fifth of the library was added after this comparison: most of its magnets, ordered alloys and semimetals, every crystal of over 24 atoms, and those with Pr, Nd or a noble gas.", "properties": {"valence offset": {"bar": "missed, with a mean error in a change of 0.92 eV, against a bar of 0.35 and 1.76 for predicting no change", "least_change_taken_as_resolved": "0.95 eV"}, "conduction offset": {"bar": "missed, with a mean error in a change of 0.70 eV, against a bar of 0.35 and 1.42 for predicting no change", "least_change_taken_as_resolved": "0.95 eV"}}}, "known_limit": "Our DFT code often warns that a k-mesh, which is shifted off Γ, lacks the crystal's symmetry. For 107 bulk crystals with that warning, the HSE06 gaps were within 0.1 eV of VASP's. Its effect on the slabs is untested.", "warnings": ["Nothing tests how far the two crystals would react in time, or whether this interface could be grown. Other faces, endings or oxygen contents can give very different values."], "substrate": {"formula": "KAuO2", "space_group": "Pmmm", "lattice_lengths_A": [3.025, 3.519, 5.806], "face": "(011)", "cells_in_the_ending": 1, "outer_planes_before_relaxing": "O, KAu at 0.7 Å, O at 1.4 Å", "on_the_relaxed_bare_face": "each element's outermost atom lies at a depth of 0.0 Å for O, 0.5 Å for Au and 0.5 Å for K", "hse06_gap_eV": 2.9, "r2scan_rvv10_gap_without_spin_orbit_coupling_eV": 1.52, "spin_orbit_coupling_included": true, "bare_ionisation_energy_eV": 6.02, "bare_electron_affinity_eV": 3.12}, "film": {"formula": "CaF2", "space_group": "Fm-3m", "lattice_lengths_A": [5.427, 5.427, 5.427], "face": "(110)", "cells_in_the_ending": 1, "outer_planes_before_relaxing": "CaF₂, CaF₂ at 1.9 Å", "on_the_relaxed_bare_face": "each element's outermost atom lies at a depth of 0.0 Å for F and 0.2 Å for Ca", "note": "The lattice lengths are the unstrained crystal's, and the bare levels the strained film's.", "hse06_gap_eV": 9.49, "r2scan_rvv10_gap_without_spin_orbit_coupling_eV": 7.94, "spin_orbit_coupling_included": false, "bare_ionisation_energy_eV": 8.83, "bare_electron_affinity_eV": -0.66}, "fit": "3 cells of CaF₂(110) on 3 of KAuO₂(011), with [1-1-2] along [01-1], in 61.6 Å² and 186 atoms; the film is strained by +2.1% and −3.5% in the plane and +1.0% along its normal", "values": {"valence_offset_eV": -3.7, "conduction_offset_eV": 2.89, "work_of_separation_J_per_m2": 0.54, "shortest_distance_across_A": 2.4, "interface_dipole_eV": -0.89, "alignment": "straddling (type I), with the lower conduction edge in KAuO₂ and the higher valence edge in KAuO₂"}, "standard_errors": {}, "definitions": {"valence_offset_eV": "The film's valence edge less the substrate's.", "conduction_offset_eV": "The film's conduction edge less the substrate's.", "work_of_separation_J_per_m2": "The energy to part the interface into two relaxed slabs, with the film still strained.", "shortest_distance_across_A": "The shortest distance between an atom of the substrate and one of the film.", "interface_dipole_eV": "How far joining raises the film's levels against the substrate's, from where a common vacuum level puts them."}, "search": ["the learned potential PET-MAD, with D3's dispersion, relaxed 32 placings, and has a work of separation of 0.65 J/m² for this one", "KAuO₂ ends, before relaxing and in one cell of its face, in O, KAu at 0.7 Å, O at 1.4 Å", "CaF₂ ends, before relaxing and in one cell of its face, in CaF₂, CaF₂ at 1.9 Å"], "other_endings": [], "bonding": "shortest distance across 2.40 Å (Ca–O, the film's atom first); contacts within 1.17 times their covalent radii and 0.7 Å of both atoms' shortest: Ca–O 3.2 per nm² at 2.40–2.51 Å, F–K 8.1 per nm² at 2.67–2.92 Å", "structure": {"cell_A": [[0.0, 6.789, 0.0], [-9.075, 0.0, 0.0], [0.0, 0.0, 56.0]], "symbols": "O K Au O O K Au O O K Au O O K Au O O K Au O O K Au O O K Au O O K Au O O K Au O O K Au O O K Au O O K Au O O K Au O O K Au O O K Au O O K Au O O K Au O O K Au O O K Au O O K Au O O K Au O O K Au O O K Au O O K Au O Ca F F Ca F F Ca F F Ca F F Ca F F Ca F F Ca F F Ca F F Ca F F Ca F F Ca F F Ca F F Ca F F Ca F F Ca F F Ca F F Ca F F Ca F F Ca F F Ca F F Ca F F Ca F F Ca F F Ca F F Ca F F Ca F F Ca F F Ca F F Ca F F Ca F F", "substrate_atoms": 96, "positions_from_the_learned_potential_A": [[-4.53, 1.45, 7.02], [-6.04, 6.14, 7.58], [-6.05, 2.68, 7.49], [-4.53, 3.92, 7.98], [-4.54, 6.4, 9.92], [-6.05, 4.16, 10.5], [-6.05, 0.76, 10.57], [-4.54, 1.93, 11.21], [-4.54, 4.59, 12.84], [-6.05, 2.33, 13.54], [-6.05, 5.73, 13.54], [-4.54, 0.08, 14.23], [-4.54, 2.76, 15.85], [-6.05, 0.51, 16.55], [-6.05, 3.9, 16.55], [-4.54, 5.04, 17.24], [-4.54, 0.94, 18.86], [-6.05, 5.47, 19.56], [-6.05, 2.08, 19.56], [-4.54, 3.22, 20.25], [-4.54, 5.9, 21.87], [-6.05, 3.65, 22.56], [-6.05, 0.25, 22.56], [-4.54, 1.4, 23.26], [-4.55, 4.06, 24.86], [-6.05, 1.81, 25.58], [-6.06, 5.21, 25.53], [-4.55, 6.4, 26.12], [-4.5, 2.22, 27.92], [-6.21, 6.68, 28.5], [-6.03, 3.38, 28.55], [-4.56, 4.68, 28.91], [-1.51, 1.45, 7.02], [-3.02, 6.14, 7.58], [-3.02, 2.68, 7.49], [-1.51, 3.92, 7.98], [-1.51, 6.4, 9.92], [-3.02, 4.16, 10.5], [-3.02, 0.76, 10.57], [-1.51, 1.93, 11.21], [-1.51, 4.59, 12.84], [-3.02, 2.33, 13.54], [-3.02, 5.73, 13.54], [-1.51, 0.08, 14.23], [-1.51, 2.76, 15.85], [-3.02, 0.51, 16.55], [-3.02, 3.9, 16.55], [-1.51, 5.04, 17.24], [-1.51, 0.94, 18.86], [-3.02, 5.47, 19.56], [-3.02, 2.08, 19.56], [-1.51, 3.22, 20.25], [-1.51, 5.9, 21.87], [-3.02, 3.65, 22.56], [-3.02, 0.25, 22.56], [-1.51, 1.4, 23.26], [-1.52, 4.05, 24.89], [-3.02, 1.85, 25.56], [-3.04, 5.22, 25.5], [-1.54, 6.38, 26.15], [-1.5, 2.26, 28.01], [-2.94, 6.79, 28.4], [-3.03, 3.46, 28.54], [-1.53, 4.66, 29.19], [-7.56, 1.45, 7.02], [-9.07, 6.14, 7.58], [-9.07, 2.68, 7.49], [-7.56, 3.92, 7.98], [-7.56, 6.4, 9.92], [-9.07, 4.16, 10.5], [-9.07, 0.76, 10.57], [-7.56, 1.93, 11.21], [-7.56, 4.59, 12.84], [0.0, 2.33, 13.54], [0.0, 5.73, 13.54], [-7.56, 0.08, 14.23], [-7.56, 2.76, 15.85], [0.0, 0.51, 16.55], [0.0, 3.9, 16.55], [-7.56, 5.04, 17.24], [-7.56, 0.94, 18.86], [0.0, 5.47, 19.56], [0.0, 2.08, 19.56], [-7.56, 3.22, 20.25], [-7.56, 5.9, 21.87], [0.0, 3.65, 22.56], [0.0, 0.25, 22.56], [-7.56, 1.4, 23.26], [-7.58, 4.02, 24.95], [-0.0, 1.76, 25.71], [-0.01, 5.2, 25.57], [-7.56, 6.35, 26.21], [-7.61, 2.16, 28.14], [-0.01, 0.36, 29.75], [-0.0, 3.45, 28.62], [-7.51, 4.46, 29.36], [-7.67, 6.38, 48.78], [-5.4, 6.3, 48.97], [-6.91, 4.19, 48.98], [-7.67, 2.98, 47.1], [-8.4, 5.24, 46.99], [-6.93, 0.72, 46.99], [-7.67, 6.38, 45.06], [-5.37, 6.38, 45.09], [-6.94, 4.12, 45.09], [-7.67, 2.98, 43.14], [-8.4, 5.25, 43.14], [-6.94, 0.72, 43.14], [-7.67, 6.38, 41.2], [-5.37, 6.38, 41.2], [-6.94, 4.12, 41.2], [-7.67, 2.98, 39.27], [-8.4, 5.25, 39.27], [-6.94, 0.72, 39.27], [-7.67, 6.38, 37.33], [-5.37, 6.38, 37.33], [-6.94, 4.12, 37.33], [-7.65, 2.98, 35.41], [-8.43, 5.26, 35.36], [-6.97, 0.73, 35.41], [-7.74, 6.38, 33.46], [-5.49, 6.47, 33.48], [-6.94, 4.17, 33.46], [-7.57, 3.19, 31.51], [-8.58, 5.31, 31.63], [-6.85, 0.8, 31.06], [-1.62, 1.85, 48.78], [-8.42, 1.78, 48.97], [-0.86, 6.45, 48.98], [-1.62, 5.24, 47.1], [-2.35, 0.71, 46.99], [-0.88, 2.99, 46.99], [-1.62, 1.85, 45.06], [-8.39, 1.85, 45.09], [-0.89, 6.38, 45.09], [-1.62, 5.25, 43.14], [-2.35, 0.72, 43.14], [-0.89, 2.99, 43.14], [-1.62, 1.85, 41.2], [-8.4, 1.85, 41.2], [-0.89, 6.38, 41.2], [-1.62, 5.25, 39.27], [-2.35, 0.72, 39.27], [-0.89, 2.99, 39.27], [-1.62, 1.85, 37.33], [-8.4, 1.85, 37.33], [-0.89, 6.38, 37.33], [-1.64, 5.25, 35.41], [-2.33, 0.72, 35.41], [-0.85, 2.97, 35.36], [-1.53, 1.85, 33.44], [-8.28, 1.83, 33.36], [-1.02, 6.41, 33.41], [-1.74, 5.03, 31.57], [-2.4, 0.5, 30.99], [-0.78, 2.87, 31.49], [-4.64, 4.11, 48.78], [-2.37, 4.04, 48.97], [-3.89, 1.92, 48.98], [-4.64, 0.72, 47.1], [-5.38, 2.98, 46.99], [-3.91, 5.25, 46.99], [-4.64, 4.12, 45.06], [-2.34, 4.11, 45.09], [-3.92, 1.85, 45.09], [-4.64, 0.72, 43.14], [-5.37, 2.98, 43.14], [-3.92, 5.25, 43.14], [-4.64, 4.12, 41.2], [-2.35, 4.11, 41.2], [-3.92, 1.85, 41.2], [-4.64, 0.72, 39.27], [-5.37, 2.98, 39.27], [-3.92, 5.25, 39.27], [-4.64, 4.12, 37.33], [-2.35, 4.11, 37.33], [-3.92, 1.85, 37.33], [-4.64, 0.72, 35.42], [-5.36, 2.96, 35.36], [-3.93, 5.26, 35.36], [-4.65, 4.1, 33.44], [-2.34, 4.03, 33.49], [-3.79, 1.79, 33.45], [-4.62, 0.72, 31.7], [-5.33, 2.89, 31.59], [-3.96, 5.34, 31.7]], "relaxed_positions_A": [[-4.53, 1.45, 7.02], [-6.04, 6.14, 7.58], [-6.05, 2.68, 7.49], [-4.53, 3.92, 7.98], [-4.54, 6.4, 9.92], [-6.05, 4.16, 10.5], [-6.05, 0.76, 10.57], [-4.54, 1.93, 11.21], [-4.54, 4.59, 12.84], [-6.05, 2.33, 13.54], [-6.05, 5.73, 13.54], [-4.54, 0.08, 14.23], [-4.54, 2.76, 15.85], [-6.05, 0.51, 16.55], [-6.05, 3.9, 16.55], [-4.54, 5.04, 17.24], [-4.54, 0.94, 18.86], [-6.05, 5.47, 19.56], [-6.05, 2.08, 19.56], [-4.54, 3.22, 20.25], [-4.54, 5.9, 21.87], [-6.05, 3.65, 22.56], [-6.05, 0.25, 22.56], [-4.54, 1.4, 23.26], [-4.55, 4.06, 24.86], [-6.05, 1.82, 25.55], [-6.06, 5.21, 25.54], [-4.55, 6.4, 26.14], [-4.48, 2.23, 27.93], [-6.17, 6.68, 28.45], [-6.01, 3.38, 28.57], [-4.53, 4.66, 28.95], [-1.51, 1.45, 7.02], [-3.02, 6.14, 7.58], [-3.02, 2.68, 7.49], [-1.51, 3.92, 7.98], [-1.51, 6.4, 9.92], [-3.02, 4.16, 10.5], [-3.02, 0.76, 10.57], [-1.51, 1.93, 11.21], [-1.51, 4.59, 12.84], [-3.02, 2.33, 13.54], [-3.02, 5.73, 13.54], [-1.51, 0.08, 14.23], [-1.51, 2.76, 15.85], [-3.02, 0.51, 16.55], [-3.02, 3.9, 16.55], [-1.51, 5.04, 17.24], [-1.51, 0.94, 18.86], [-3.02, 5.47, 19.56], [-3.02, 2.08, 19.56], [-1.51, 3.22, 20.25], [-1.51, 5.9, 21.87], [-3.02, 3.65, 22.56], [-3.02, 0.25, 22.56], [-1.51, 1.4, 23.26], [-1.51, 4.05, 24.9], [-3.02, 1.84, 25.53], [-3.03, 5.22, 25.51], [-1.53, 6.38, 26.16], [-1.47, 2.27, 28.01], [-2.92, 6.79, 28.37], [-3.0, 3.46, 28.54], [-1.5, 4.67, 29.19], [-7.56, 1.45, 7.02], [-9.07, 6.14, 7.58], [-9.07, 2.68, 7.49], [-7.56, 3.92, 7.98], [-7.56, 6.4, 9.92], [-9.07, 4.16, 10.5], [-9.07, 0.76, 10.57], [-7.56, 1.93, 11.21], [-7.56, 4.59, 12.84], [0.0, 2.33, 13.54], [0.0, 5.73, 13.54], [-7.56, 0.08, 14.23], [-7.56, 2.76, 15.85], [0.0, 0.51, 16.55], [0.0, 3.9, 16.55], [-7.56, 5.04, 17.24], [-7.56, 0.94, 18.86], [0.0, 5.47, 19.56], [0.0, 2.08, 19.56], [-7.56, 3.22, 20.25], [-7.56, 5.9, 21.87], [0.0, 3.65, 22.56], [0.0, 0.25, 22.56], [-7.56, 1.4, 23.26], [-7.58, 4.03, 24.95], [0.0, 1.77, 25.68], [-0.01, 5.21, 25.58], [-7.56, 6.35, 26.23], [-7.58, 2.16, 28.15], [0.02, 0.28, 29.65], [0.02, 3.44, 28.64], [-7.48, 4.47, 29.37], [-7.68, 6.38, 48.76], [-5.41, 6.31, 48.94], [-6.92, 4.19, 48.95], [-7.68, 2.99, 47.07], [-8.41, 5.25, 46.96], [-6.94, 0.73, 46.96], [-7.68, 6.38, 45.03], [-5.38, 6.38, 45.06], [-6.95, 4.12, 45.06], [-7.68, 2.99, 43.11], [-8.4, 5.25, 43.11], [-6.95, 0.73, 43.11], [-7.68, 6.39, 41.18], [-5.38, 6.38, 41.18], [-6.95, 4.12, 41.18], [-7.68, 2.99, 39.24], [-8.4, 5.25, 39.24], [-6.95, 0.73, 39.24], [-7.68, 6.39, 37.3], [-5.38, 6.38, 37.3], [-6.95, 4.12, 37.3], [-7.66, 2.99, 35.37], [-8.43, 5.27, 35.35], [-6.97, 0.74, 35.4], [-7.74, 6.41, 33.4], [-5.49, 6.47, 33.48], [-6.95, 4.18, 33.45], [-7.6, 3.18, 31.51], [-8.6, 5.31, 31.63], [-6.89, 0.78, 31.14], [-1.63, 1.86, 48.76], [-8.43, 1.78, 48.94], [-0.87, 6.46, 48.95], [-1.63, 5.25, 47.07], [-2.36, 0.72, 46.96], [-0.89, 2.99, 46.96], [-1.63, 1.86, 45.03], [-8.4, 1.86, 45.06], [-0.9, 6.39, 45.06], [-1.63, 5.25, 43.11], [-2.35, 0.73, 43.11], [-0.9, 2.99, 43.11], [-1.63, 1.86, 41.18], [-8.4, 1.86, 41.18], [-0.9, 6.39, 41.18], [-1.63, 5.25, 39.24], [-2.35, 0.73, 39.24], [-0.9, 2.99, 39.24], [-1.63, 1.86, 37.3], [-8.4, 1.86, 37.3], [-0.9, 6.39, 37.3], [-1.64, 5.26, 35.38], [-2.35, 0.72, 35.41], [-0.86, 2.97, 35.36], [-1.55, 1.85, 33.41], [-8.3, 1.85, 33.39], [-1.02, 6.42, 33.42], [-1.76, 5.04, 31.55], [-2.39, 0.5, 31.03], [-0.8, 2.89, 31.53], [-4.65, 4.12, 48.76], [-2.38, 4.05, 48.94], [-3.89, 1.93, 48.95], [-4.65, 0.73, 47.07], [-5.39, 2.98, 46.96], [-3.91, 5.26, 46.96], [-4.65, 4.12, 45.03], [-2.35, 4.12, 45.06], [-3.92, 1.86, 45.06], [-4.65, 0.73, 43.11], [-5.38, 2.99, 43.11], [-3.92, 5.26, 43.11], [-4.65, 4.12, 41.18], [-2.35, 4.12, 41.18], [-3.92, 1.86, 41.18], [-4.65, 0.73, 39.24], [-5.38, 2.99, 39.24], [-3.92, 5.26, 39.24], [-4.65, 4.12, 37.3], [-2.35, 4.12, 37.3], [-3.92, 1.86, 37.3], [-4.65, 0.72, 35.4], [-5.37, 2.97, 35.36], [-3.94, 5.26, 35.36], [-4.66, 4.11, 33.44], [-2.36, 4.04, 33.49], [-3.81, 1.78, 33.45], [-4.64, 0.72, 31.68], [-5.36, 2.88, 31.64], [-3.96, 5.35, 31.72]], "largest_force_eV_per_A": 0.018}, "run_times": ["structure search with the learned potential PET-MAD and D3 (186 atoms): 333 s on 16 vCPUs (Intel Xeon).", "r²SCAN+rVV10 potentials and edges of a bulk crystal in our DFT code, 2 runs (3 to 4 atoms): 5 to 9 s each on 16 vCPUs (AMD EPYC, Intel Xeon).", "HSE06 band edges of a bulk crystal in our DFT code, 2 runs (3 to 4 atoms): 5 to 8 s each on 16 vCPUs (Intel Xeon).", "r²SCAN+rVV10 relaxation of a slab in our DFT code, 3 runs (90 to 186 atoms): 78 to 921 s each on 16 vCPUs (AMD EPYC, Intel Xeon).", "r²SCAN+rVV10 single point of a slab in our DFT code, 3 runs (90 to 186 atoms): 43 to 449 s each on 16 vCPUs (AMD EPYC)."]}